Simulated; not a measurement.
{"material": "amorphous Al₅₆Mg₂₅Si₁₁Ti₈ oxide", "family": "silicate, aluminate and oxynitride glasses", "design": {"Al": 56, "Mg": 25, "Sr": 0, "La": 0, "Y": 0, "Sc": 0, "Ta": 0, "Ti": 8, "nitrogen": 0}, "nominal_atomic_percent": {"Al": 22.67, "Mg": 10.12, "Si": 4.45, "Ti": 3.24, "O": 59.51}, "method": "One small cell of this glass, which a learned potential quenched from the melt. r²SCAN in the DFT code relaxed the atoms without spin, in a cell whose volume the potential had set, and HSE06 was run on the result. A gap lies between a cell's highest filled and lowest empty levels at Γ, so tail and defect states count. The formation energy is from the elements' crystals and O₂ and N₂ molecules, with no correction. The quench is many orders of magnitude faster than any real melt's, and the glass has no hydrogen or pores, so a deposited film may be denser or lighter. This composition may crystallise or unmix when it is really melted.", "check_against_measurements": "None of these values has been checked against measurements.", "atoms_in_the_cell": {"Al": 18, "Mg": 8, "O": 47, "Si": 3, "Ti": 3}, "shows_crystalline_order": false, "formation_energy_ev_per_atom": -3.077, "r2scan_gap_ev": 2.925, "hse06_gap_ev": 4.278, "relaxation": {"converged": true, "steps": 5, "energy_change_ev": -0.1, "largest_force_left_ev_per_angstrom": 0.057}, "structure_from_the_learned_potential": {"cubic_cell_side_angstrom": 9.805, "positions_angstrom": {"Al": [[4.507, 2.495, 6.197], [3.254, 9.378, 3.854], [7.571, 1.019, 8.519], [5.106, 8.534, 1.365], [8.863, 1.041, 5.672], [1.636, 5.156, 8.502], [8.134, 7.647, 5.435], [1.549, 7.564, 4.744], [6.159, 2.913, 0.791], [8.839, 2.031, 1.318], [6.038, 0.07, 5.674], [1.29, 7.427, 1.688], [4.95, 4.978, 8.439], [4.68, 0.727, 8.667], [1.369, 8.161, 8.497], [2.016, 0.428, 6.684], [3.813, 7.337, 9.16], [1.328, 4.066, 1.403]], "Mg": [[6.631, 8.013, 8.402], [7.143, 3.626, 6.557], [9.658, 3.096, 8.113], [4.171, 5.085, 1.612], [6.839, 2.573, 3.586], [9.544, 5.507, 3.47], [6.707, 6.105, 1.242], [4.181, 7.445, 6.235]], "O": [[3.284, 5.441, 8.949], [7.068, 4.203, 4.726], [6.091, 1.759, 9.257], [3.623, 1.215, 7.155], [5.322, 5.403, 3.076], [2.171, 7.781, 0.228], [2.128, 8.021, 3.134], [0.493, 2.659, 2.072], [9.514, 8.037, 1.348], [5.205, 6.658, 7.893], [7.588, 3.147, 1.749], [2.924, 7.935, 7.682], [5.834, 1.775, 5.266], [8.496, 4.669, 7.56], [6.116, 0.022, 7.451], [4.236, 9.626, 2.38], [8.383, 0.484, 1.949], [6.661, 6.83, 4.977], [7.815, 9.411, 5.353], [2.15, 9.088, 5.343], [3.542, 1.408, 0.12], [1.103, 5.693, 2.055], [0.48, 6.549, 8.317], [6.81, 8.203, 1.63], [0.825, 1.479, 5.776], [9.682, 7.076, 4.766], [2.67, 6.317, 5.349], [5.255, 2.33, 2.212], [7.698, 6.432, 9.416], [2.383, 1.19, 3.401], [4.598, 6.887, 0.975], [7.895, 9.253, 9.338], [5.24, 3.744, 7.231], [0.871, 9.67, 7.864], [8.801, 1.911, 4.151], [7.825, 5.836, 2.829], [1.494, 4.163, 7.075], [5.588, 4.479, 0.218], [0.826, 4.061, 4.314], [8.158, 1.914, 7.008], [4.679, 8.974, 5.007], [8.82, 1.954, 9.408], [2.954, 3.587, 1.794], [0.838, 4.083, 9.568], [4.844, 8.916, 9.44], [3.389, 3.271, 5.132], [8.151, 7.359, 7.146]], "Si": [[8.206, 8.929, 1.126], [6.652, 5.567, 3.937], [8.628, 6.168, 8.15]], "Ti": [[0.814, 2.211, 3.935], [3.566, 1.747, 1.857], [2.194, 4.522, 5.456]]}}, "structure_relaxed_by_dft": {"cubic_cell_side_angstrom": 9.805, "positions_angstrom": {"Al": [[4.513, 2.501, 6.204], [3.246, 9.368, 3.84], [7.586, 1.013, 8.521], [5.104, 8.523, 1.379], [8.879, 1.04, 5.677], [1.638, 5.158, 8.498], [8.135, 7.644, 5.427], [1.553, 7.559, 4.747], [6.148, 2.921, 0.767], [8.806, 2.05, 1.315], [6.038, 0.063, 5.662], [1.282, 7.437, 1.686], [4.942, 4.979, 8.445], [4.7, 0.709, 8.666], [1.388, 8.168, 8.497], [2.019, 0.411, 6.686], [3.817, 7.339, 9.168], [1.33, 4.071, 1.396]], "Mg": [[6.64, 8.013, 8.415], [7.167, 3.643, 6.546], [9.647, 3.103, 8.116], [4.158, 5.083, 1.666], [6.813, 2.586, 3.568], [9.532, 5.513, 3.459], [6.73, 6.105, 1.237], [4.193, 7.433, 6.237]], "O": [[3.274, 5.454, 8.949], [7.088, 4.192, 4.721], [6.101, 1.757, 9.243], [3.623, 1.218, 7.153], [5.304, 5.382, 3.124], [2.175, 7.799, 0.233], [2.14, 8.002, 3.138], [0.451, 2.694, 2.083], [9.509, 8.06, 1.373], [5.209, 6.66, 7.907], [7.559, 3.169, 1.747], [2.946, 7.955, 7.687], [5.823, 1.767, 5.248], [8.516, 4.682, 7.547], [6.12, 0.015, 7.439], [4.216, 9.631, 2.368], [8.325, 0.516, 1.941], [6.667, 6.812, 4.99], [7.825, 9.416, 5.349], [2.176, 9.066, 5.354], [3.548, 1.381, 0.126], [1.096, 5.697, 2.05], [0.494, 6.555, 8.302], [6.808, 8.198, 1.642], [0.838, 1.45, 5.75], [9.688, 7.07, 4.763], [2.664, 6.302, 5.366], [5.246, 2.324, 2.18], [7.713, 6.429, 9.41], [2.351, 1.17, 3.398], [4.594, 6.876, 0.986], [7.895, 9.257, 9.347], [5.262, 3.749, 7.228], [0.852, 9.655, 7.848], [8.812, 1.914, 4.15], [7.81, 5.831, 2.836], [1.502, 4.14, 7.078], [5.577, 4.489, 0.227], [0.834, 4.06, 4.32], [8.161, 1.913, 7.004], [4.687, 8.961, 4.995], [8.822, 1.959, 9.408], [2.939, 3.578, 1.8], [0.828, 4.091, 9.562], [4.859, 8.904, 9.449], [3.409, 3.316, 5.143], [8.154, 7.369, 7.142]], "Si": [[8.188, 8.941, 1.137], [6.649, 5.556, 3.947], [8.64, 6.18, 8.14]], "Ti": [[0.814, 2.22, 3.909], [3.577, 1.733, 1.845], [2.19, 4.524, 5.468]]}}, "run_times": ["a learned potential's quench at 7 K/ps in LAMMPS, 4 melts to a run, 4 runs (398 to 402 atoms): 4,124 to 4,198 s each on 4 vCPUs (AMD EPYC).", "a learned potential's quench of 6 small cells in LAMMPS (79 atoms): 219 s on 4 vCPUs (AMD EPYC).", "r²SCAN relaxation, 6 runs (79 atoms): 30 to 58 s each on 16 vCPUs (AMD EPYC, Intel Xeon).", "r²SCAN single point, 6 runs (79 atoms): 7 to 17 s each on 16 vCPUs (AMD EPYC, Intel Xeon).", "HSE06 single point, 6 runs (79 atoms): 14 to 39 s each on 16 vCPUs (AMD EPYC, Intel Xeon)."]}